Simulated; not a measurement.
{"formula": "Rb2LiLuSb2", "space_group": "Ibam", "property": "Bader charges", "method": {"name": "r²SCAN+rVV10, with Bader's analysis of the density", "program": "our DFT code", "known_error": "In our tests on over 100 crystals, our DFT code's and VASP's mean charges of an element differed by 0.01 e in the median, and by about 0.3 e at most, in perchlorates, where our DFT code's match a calculation with all the electrons."}, "notes": ["A Bader charge is not an oxidation state: in a salt it's usually smaller, and in an alloy it also counts how the atoms share the space.", "Our own script averages the atoms' charges, and gives any maximum of the density on a bond between two like atoms of a non-metal or metalloid to those atoms.", "The values leave out spin–orbit coupling.", "The remaining notes are on the crystal's structure and ground state.", "The gap in r²SCAN+rVV10 is typically 20 to 30% too narrow, by our tests."], "structure": {"cell": {"a": 7.152, "b": 16.496, "c": 7.215}, "sites": [["Rb", "8j", 0.2216, 0.1774, 0], ["Li", "4a", 0, 0, 0.25], ["Lu", "4b", 0.5, 0, 0.25], ["Sb", "8j", 0.2434, 0.4056, 0]], "relaxed_in": "r²SCAN+rVV10", "starting_structure": "a guess, made by putting other elements into another crystal's structure, and relaxing or resizing it with learned potentials"}, "values": {"mean_charges_e": {"Rb": 0.73, "Li": 0.87, "Lu": 1.56, "Sb": -1.95}, "mean_basin_volumes_Å3": {"Rb": 32.5, "Li": 4.5, "Lu": 18.9, "Sb": 61.9}}, "ground_state": {"method": "r²SCAN+rVV10", "program": "our DFT code", "energy_above_hull_meV_per_atom": 0, "magnetic_order": "none"}, "run_times": {"this_property": ["Our DFT code, r²SCAN+rVV10 single point with Bader charges (12 atoms, 120 k-points): 69 s on 4 vCPUs (Intel Xeon)."]}}